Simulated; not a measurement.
{"property": "local vibrational modes of a defect", "host": "zinc-blende ZnS", "formula": "ZnS", "defect": "a vacancy of S paired with an interstitial H", "symbol": "v_S–H_i", "charge": "+1", "space_group_of_the_host": "F-43m", "series": ["Local modes of an interstitial H paired with another defect, in zinc-blende ZnS", "Local modes of v_S–H_i in zinc-blende ZnS, by charge", "Local modes of v_S–H_i(+1) across hosts"], "method": "Every value is calculated by DFT, and not measured, in the plane-wave PAW program VASP 6.6.1, and is in the meta-GGA r²SCAN unless it's under another method's name. The cell has 64 sites, on the lattice of r²SCAN in our DFT code, with a shifted 2×2×2 k-mesh, a cutoff of 500 eV and the PAW files H_GW, S_GW and Zn_GW. Its charge has a uniform background, and its forces no correction for that. Each run began with a rough one in PBEsol, from neutral atoms, whose mismatch in charge can set off a BRMIX warning there. The form and spin that it starts from were the lowest at this charge in HSE06, in a search of many sites, shapes and spins in our DFT code, on an earlier build, in which this charge is stable for some Fermi levels. That leaves out states whose carrier spreads into the host's bands. Such a search misses a lower form in about 4% of cases. r²SCAN relaxed that start, and moved the light atom (H#1) by ±0.02 Å along three axes. The other force constants began as the perfect supercell's in r²SCAN, with guessed springs for new bonds. Those that a local mode needs were then calculated, by further moves along it, until at least 95% of it lay along calculated moves. That analysis is by our own code. To compare methods, r²SCAN, the screened hybrid HSE06 and the GGAs PBEsol and RPBE were each set to relax the defect in a cell of 64 sites with one k-point, and to move it there along the highest of those modes, up to three (only the highest of a degenerate set), allowing for a small change in their shape. All keep that one lattice. Each method's own would change its values. A stretch's anharmonic levels solve Schrödinger's equation on r²SCAN's curve along that mode alone. That leaves out its coupling to bends, rotation and the neighbours' own motion, which matters most for H between two atoms or in a strong hydrogen bond. There is no dispersion term, spin–orbit coupling, temperature or zero-point expansion of the lattice.", "lab_check": "For modes of H, r²SCAN passed a check against 43 measured lines, mostly stretches, in Si, Ge, III–V and II–VI compounds and oxides. Taking the anharmonic fundamental where one is given, it was 3.3% off on average and 12% at worst, and its changes between defects in one host were 15% off, with the right sign in all 61 that were over 3%. Ten of those stretches have only a harmonic value, which was 5% too high on average. With the same anharmonic shifts, HSE06 was about 4% off (mostly too high), PBEsol 6% (mostly too low) and RPBE 3%. Over both H and heavier atoms, 45 isotope shifts were 4.6% off. Most of the measured lines were read in abstracts, reviews and tables, and no mode in a gap of the host's bands was among them.", "known_error": "No larger cell was tried in this host. In silicon, a cell of this size with this k-mesh mostly gave wavenumbers up to 3% lower than one of 216 sites, and another structure for H beside Pt or Ag. Harder PAW files at 950 eV changed 115 defects' modes by 0.5% on average and 7% at most. Moving every atom changed three defects' by at most 0.2%. A mode near a band's edge can count as local in one cell and not in another, and one can be missed if it's weakly localised, above all in a gap, or if it lies mostly on a displaced neighbour. Under 1,000 cm⁻¹ HSE06's values, which come from its forces, are now and then rough. ", "definitions": "A local mode here lies outside the perfect crystal's phonon bands (over 1% above their top, or in a gap and 2.5% clear of them), and has at least 30% of its kinetic energy on the light atoms and their neighbours. The defect's other atoms may have modes of their own, which are given apart, and only where they were calculated and lie over 2% above the bands. The point group is that of the atoms within about 3 Å of the defect, to 0.05 Å. Modes that it makes degenerate are given as one, at their mean, since the cell's shape and its k-points can split them, and can lower the point group too. Wavenumbers are harmonic unless they're called anharmonic, and are for each element's commonest isotope. Whether a mode shows in infrared absorption or Raman scattering isn't calculated. A light atom's force constants and own wavenumbers are with every other atom held, along its three principal axes, and aren't lines of a spectrum. Its quartiles are those of the wavenumbers among which its kinetic energy along that axis is shared once all atoms move. Inside the host's bands these are rough, since they rest mostly on the perfect crystal's force constants, and are no sharp lines. A small v is a vacancy.", "structure_in_r²SCAN": {"shape": "One H lies between the sites, with 2 Zn at 1.78 to 1.79 Å. A 4-fold site of S is empty, 0.70 Å from the H.", "point_group": "C2v", "atoms_Å": {"H#1": "0.000 0.000 0.000", "Zn#2": "1.167 -0.677 1.168", "Zn#3": "-1.169 -0.677 -1.169"}, "largest_force_left_eV/Å": 0.01}, "electrons_in_r²SCAN": {"net_spin_μB": 0, "least_gap_within_one_spin_at_the_k_point_eV": 3.29, "energies_of_other_net_spins_above_it_unrelaxed_with_64_sites_and_one_k_point_eV": {"2 μB": 3.46}}, "top_of_the_host's_phonon_bands_in_r²SCAN": "352 cm⁻¹, from the force constants of a perfect cell of 216 sites. Those lack the long-range field of the longest longitudinal optical waves, which may lie higher, or in a gap. Without that field a gap among the optical bands can also close, and a mode in it then isn't listed.", "local_modes": [{"r²SCAN_wavenumber_cm⁻¹": 1153, "degeneracy": 1, "lies": "228% above the host's phonon bands", "motion": "H#1 moves to and fro between Zn#2 and Zn#3, lengthening one distance as it shortens the other: an asymmetric stretch.", "shares_of_its_kinetic_energy": {"H#1": 0.99}, "moves_for_a_longest_of_1": {"H#1": "-0.71 0.00 -0.71"}, "changes_of_bonds_with_those_moves": {"H#1–Zn#2": 0.93, "H#1–Zn#3": -0.93}, "direction_of_H#1's_move": "0° from a ⟨110⟩ direction", "isotopes_in_r²SCAN": [{"change": "D in place of H at H#1", "wavenumber_cm⁻¹": 818, "shift_cm⁻¹": -335.1, "ratio_of_H's_to_D's": 1.41}], "anharmonic_in_r²SCAN": {"fundamental_cm⁻¹": "not given, as the stretch pulls on the neighbours too hard for one coordinate to describe it, which makes its harmonic value rough too", "change_in_Zn#2–H#1_in_Å_and_energy_in_eV": ["-0.402 0.642", "-0.201 0.127", "0.000 0.000", "0.201 0.124", "0.402 0.629"]}, "by_method_with_64_sites_and_one_k_point_cm⁻¹": {"r²SCAN": 1152, "HSE06": 1165, "PBEsol": 1139, "RPBE": 1158}, "methods'_range_as_%_of_their_mean": 2.3}, {"r²SCAN_wavenumber_cm⁻¹": 795, "degeneracy": 1, "lies": "126% above the host's phonon bands", "motion": "H#1 moves across its bonds to Zn#2 and Zn#3: a bend, or wag.", "shares_of_its_kinetic_energy": {"H#1": 0.98}, "moves_for_a_longest_of_1": {"H#1": "0.00 1.00 0.00"}, "changes_of_bonds_with_those_moves": {"H#1–Zn#2": 0.38, "H#1–Zn#3": 0.39}, "direction_of_H#1's_move": "0° from a ⟨100⟩ direction", "isotopes_in_r²SCAN": [{"change": "D in place of H at H#1", "wavenumber_cm⁻¹": 567, "shift_cm⁻¹": -228.1, "ratio_of_H's_to_D's": 1.403}], "by_method_with_64_sites_and_one_k_point_cm⁻¹": {"r²SCAN": 795, "HSE06": 799, "PBEsol": 764, "RPBE": 805}, "methods'_range_as_%_of_their_mean": 5.2}, {"r²SCAN_wavenumber_cm⁻¹": 626, "degeneracy": 1, "lies": "78% above the host's phonon bands", "motion": "H#1 moves across its bonds to Zn#2 and Zn#3: a bend, or wag.", "shares_of_its_kinetic_energy": {"H#1": 0.98}, "moves_for_a_longest_of_1": {"H#1": "-0.71 0.00 0.71"}, "direction_of_H#1's_move": "0° from a ⟨110⟩ direction", "isotopes_in_r²SCAN": [{"change": "D in place of H at H#1", "wavenumber_cm⁻¹": 449, "shift_cm⁻¹": -177.4, "ratio_of_H's_to_D's": 1.395}], "by_method_with_64_sites_and_one_k_point_cm⁻¹": {"r²SCAN": 631, "HSE06": 616, "PBEsol": 594, "RPBE": 592}, "methods'_range_as_%_of_their_mean": 6.5}], "light_atoms_in_r²SCAN": [{"atom": "H#1", "neighbours_Å": {"Zn#2": 1.785, "Zn#3": 1.786}, "angle_between_them_°": 135, "principal_axes": [{"axis": "-0.71 0.00 -0.71", "force_constant_eV/Å²": 4.9, "own_wavenumber_cm⁻¹": 1150, "quartiles_cm⁻¹": [1150, 1150, 1150]}, {"axis": "0.00 1.00 0.00", "force_constant_eV/Å²": 2.31, "own_wavenumber_cm⁻¹": 789, "quartiles_cm⁻¹": [790, 790, 790]}, {"axis": "0.71 0.00 -0.71", "force_constant_eV/Å²": 1.43, "own_wavenumber_cm⁻¹": 621, "quartiles_cm⁻¹": [630, 630, 630]}], "harmonic_zero_point_energy_saved_by_D_meV": 46}], "bonds_by_method_with_64_sites_and_one_k_point_Å": {"mean from H#1 to Zn#2 and Zn#3": {"r²SCAN": 1.787, "HSE06": 1.797, "PBEsol": 1.789, "RPBE": 1.786}}, "host_crystal": {"primitive_cell_Å": ["2.6951 -2.6951 0.0000", "-2.6951 0.0000 -2.6951", "2.6951 2.6951 0.0000"], "supercell_matrices": {"64 sites": [[-2, 0, 2], [-2, 0, -2], [-2, -4, -2]]}}, "run_times": ["r²SCAN relaxation, force constants and local modes, in VASP, in the small cell, on a 2×2×2 k-mesh (64 atoms): 3,312 s on 32 vCPUs (AMD EPYC).", "r²SCAN relaxation and displacements, in VASP, in the small cell (64 atoms): 981 s on 16 vCPUs (Intel Xeon).", "HSE06 relaxation and displacements, in VASP, in the small cell (64 atoms): 2,204 s on 32 vCPUs (AMD EPYC).", "PBEsol relaxation and displacements, in VASP, in the small cell (64 atoms): 462 s on 16 vCPUs (Intel Xeon).", "RPBE relaxation and displacements, in VASP, in the small cell (64 atoms): 760 s on 16 vCPUs (AMD EPYC).", "r²SCAN single point at another spin, in VASP, in the small cell (64 atoms): 200 s on 16 vCPUs (AMD EPYC)."]}